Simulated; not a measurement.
{"material": "amorphous Si₄₂Al₂₉Ta₂₉ oxynitride with 29% N", "family": "silicate, aluminate and oxynitride glasses", "design": {"Al": 29, "Mg": 0, "Sr": 0, "La": 0, "Y": 0, "Sc": 0, "Ta": 29, "Ti": 0, "nitrogen": 29}, "nominal_atomic_percent": {"Si": 15.29, "Al": 10.56, "Ta": 10.56, "O": 45.15, "N": 18.44}, "method": "One small cell of this glass, which a learned potential quenched from the melt. r²SCAN in the DFT code relaxed the atoms without spin, in a cell whose volume the potential had set, and HSE06 was run on the result. A gap lies between a cell's highest filled and lowest empty levels at Γ, so tail and defect states count. The formation energy is from the elements' crystals and O₂ and N₂ molecules, with no correction. The quench is many orders of magnitude faster than any real melt's, and the glass has no hydrogen or pores, so a deposited film may be denser or lighter. This composition may crystallise, unmix or lose nitrogen when it is really melted.", "check_against_measurements": "None of these values has been checked against measurements.", "atoms_in_the_cell": {"Al": 9, "N": 15, "O": 37, "Si": 13, "Ta": 8}, "shows_crystalline_order": false, "formation_energy_ev_per_atom": -2.367, "r2scan_gap_ev": 2.774, "hse06_gap_ev": 3.679, "relaxation": {"converged": true, "steps": 16, "energy_change_ev": -0.379, "largest_force_left_ev_per_angstrom": 0.043}, "structure_from_the_learned_potential": {"cubic_cell_side_angstrom": 10.328, "positions_angstrom": {"Al": [[2.129, 4.505, 0.29], [8.854, 1.26, 2.163], [7.119, 8.659, 9.102], [9.953, 5.795, 1.672], [8.721, 0.229, 5.546], [9.52, 4.879, 9.534], [5.928, 6.475, 7.944], [1.086, 10.28, 0.244], [4.933, 3.393, 1.315]], "N": [[9.469, 3.964, 8.022], [1.274, 8.612, 9.563], [2.018, 8.448, 6.443], [9.49, 4.055, 5.524], [8.64, 8.128, 2.857], [2.788, 5.954, 9.643], [3.194, 3.993, 1.731], [4.179, 6.449, 7.344], [7.079, 5.108, 7.541], [0.796, 8.609, 3.898], [3.052, 6.16, 4.349], [6.094, 8.384, 4.47], [3.977, 8.679, 9.434], [5.141, 1.737, 0.46], [3.03, 0.864, 8.195]], "O": [[7.101, 10.302, 6.037], [6.506, 6.42, 2.072], [5.959, 2.974, 6.165], [0.846, 1.412, 9.664], [0.314, 6.667, 5.95], [4.676, 9.453, 6.575], [6.775, 2.454, 8.698], [2.675, 0.156, 1.015], [5.074, 0.65, 4.115], [1.245, 5.947, 2.573], [3.551, 8.875, 3.716], [9.023, 0.231, 3.739], [0.372, 4.581, 0.5], [7.89, 1.421, 0.724], [6.489, 6.998, 9.694], [8.806, 8.816, 9.327], [6.33, 10.183, 9.554], [2.848, 7.7, 1.341], [9.607, 9.163, 6.075], [10.068, 7.249, 0.75], [8.745, 2.707, 3.069], [5.667, 3.252, 2.978], [2.467, 3.48, 9.187], [9.718, 6.476, 8.588], [10.193, 10.273, 1.663], [9.039, 5.292, 3.116], [9.177, 1.612, 6.378], [4.696, 4.052, 8.195], [1.144, 2.418, 7.14], [0.779, 3.526, 3.511], [8.305, 5.317, 0.436], [5.748, 4.604, 0.367], [6.637, 8.083, 7.419], [7.917, 6.401, 5.366], [2.204, 4.865, 7.092], [3.414, 3.199, 4.581], [5.301, 9.503, 1.927]], "Si": [[9.955, 2.911, 6.802], [9.811, 9.269, 2.998], [9.519, 3.872, 3.836], [10.045, 7.817, 9.578], [3.34, 4.978, 8.307], [1.859, 2.043, 8.559], [6.658, 1.47, 10.004], [0.505, 8.288, 5.623], [6.203, 3.633, 7.701], [2.692, 7.623, 10.026], [6.174, 9.027, 6.096], [6.751, 5.819, 0.57], [5.063, 9.415, 3.548]], "Ta": [[4.41, 10.246, 0.426], [5.127, 2.477, 4.538], [2.314, 7.574, 3.128], [2.423, 4.419, 3.381], [7.432, 7.055, 3.636], [2.623, 6.509, 6.233], [3.218, 9.427, 7.746], [8.958, 5.497, 6.759]]}}, "structure_relaxed_by_dft": {"cubic_cell_side_angstrom": 10.328, "positions_angstrom": {"Al": [[2.085, 4.528, 0.402], [8.875, 1.252, 2.133], [7.181, 8.716, 9.11], [9.94, 5.767, 1.654], [8.751, 0.234, 5.55], [9.471, 4.865, 9.507], [6.011, 6.575, 7.879], [1.07, 10.223, 0.218], [4.956, 3.386, 1.35]], "N": [[9.511, 3.987, 7.981], [1.313, 8.563, 9.531], [1.999, 8.393, 6.463], [9.511, 4.009, 5.511], [8.539, 8.148, 2.846], [2.801, 5.895, 9.658], [3.201, 3.928, 1.75], [4.345, 6.783, 7.162], [7.08, 5.139, 7.555], [0.735, 8.494, 3.875], [3.055, 6.134, 4.294], [6.044, 8.426, 4.487], [3.986, 8.654, 9.454], [5.158, 1.746, 0.48], [3.003, 0.776, 8.37]], "O": [[7.094, 0.074, 5.949], [6.47, 6.431, 2.046], [5.971, 3.0, 6.178], [0.761, 1.384, 9.688], [0.189, 6.645, 5.965], [4.715, 9.632, 6.603], [6.77, 2.509, 8.708], [2.655, 0.168, 1.008], [5.0, 0.661, 4.078], [1.305, 5.848, 2.476], [3.501, 8.871, 3.714], [9.046, 0.223, 3.729], [0.327, 4.557, 0.469], [7.916, 1.462, 0.695], [6.506, 7.04, 9.668], [8.867, 8.842, 9.386], [6.352, 10.22, 9.54], [2.858, 7.676, 1.342], [9.605, 9.151, 6.059], [10.112, 7.272, 0.818], [8.74, 2.682, 3.068], [5.698, 3.255, 3.033], [2.427, 3.427, 9.246], [9.724, 6.467, 8.648], [10.178, 10.215, 1.647], [9.07, 5.266, 3.097], [9.211, 1.573, 6.445], [4.665, 4.133, 8.147], [1.185, 2.4, 7.163], [0.782, 3.502, 3.501], [8.289, 5.346, 0.427], [5.741, 4.611, 0.377], [6.745, 8.195, 7.394], [7.89, 6.328, 5.284], [2.272, 4.957, 7.106], [3.437, 3.186, 4.615], [5.255, 9.494, 1.921]], "Si": [[9.979, 2.898, 6.802], [9.777, 9.234, 2.994], [9.517, 3.864, 3.815], [10.072, 7.79, 9.614], [3.194, 4.749, 8.432], [1.809, 1.956, 8.595], [6.657, 1.492, 9.999], [0.485, 8.226, 5.64], [6.2, 3.687, 7.7], [2.728, 7.583, 10.03], [6.171, 9.126, 6.094], [6.735, 5.846, 0.548], [5.0, 9.427, 3.536]], "Ta": [[4.361, 10.26, 0.398], [5.134, 2.464, 4.574], [2.284, 7.539, 3.12], [2.419, 4.392, 3.396], [7.335, 7.076, 3.638], [2.813, 6.564, 6.229], [3.238, 9.374, 7.754], [8.995, 5.495, 6.709]]}}, "run_times": ["a learned potential's quench at 7 K/ps in LAMMPS, 4 melts to a run, 4 runs (398 to 401 atoms): 2,857 to 3,459 s each on 4 vCPUs (AMD EPYC, Intel Xeon).", "a learned potential's quench of 6 small cells in LAMMPS (77 atoms): 323 s on 4 vCPUs (AMD EPYC).", "r²SCAN relaxation, 6 runs (77 to 82 atoms): 41 to 107 s each on 16 vCPUs (AMD EPYC, Intel Xeon).", "r²SCAN single point, 6 runs (77 to 82 atoms): 6 to 21 s each on 16 vCPUs (AMD EPYC, Intel Xeon).", "HSE06 single point, 6 runs (77 to 82 atoms): 13 to 45 s each on 16 vCPUs (AMD EPYC, Intel Xeon)."]}